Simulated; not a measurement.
{"formula": "Cs2TlLuF6", "space_group": "Fm-3m", "property": "orbital make-up of the electronic states", "method": {"name": "r²SCAN, with Löwdin's projections of the states", "program": "our DFT code", "known_error": "In our tests on 61 crystals, our DFT code and VASP agreed within 0.05 eV on a centre and 1 point on a share nine times in ten, but another choice of orbitals often changes a share by 10 to 60% of itself, and typically moves a centre by 0.1 eV, or by 0.3 for an early metal's d and 0.7 for a metal's p."}, "notes": ["Our DFT code projects the states on free atoms' orbitals, made orthogonal by Löwdin's method, and our own script averages over energy, so counts and shares are approximate.", "A shell's centre is the mean energy of the middle 80% of its filled states, over all its element's atoms, and its marks are the means around their 10% and 90% points. Its count includes its share of the bonds, so a formally empty shell has one too.", "What a shell has below the lowest energy that is counted, as in the 2s bands of N, O and F, is left out, so its count can be short.", "Energies are from the valence-band top, and states are counted down to −12 eV, or −17 for Cs 5p and Tl 6s. A shell may have gaps between its marks, so its centre is a mean and needn't be a level. Weight in a distant band can pull a mark far out, and the centre too.", "The shares of the highest filled and the lowest empty state are means over any states that are degenerate with them. Those within 0.3 eV can differ, since a flatter band nearby can outweigh that state.", "The empty d shell of Cs isn't projected on, so the other atoms' shares take in part of that weight.", "The d shell of Lu is wide enough to take in part of the neighbours' states, so its weight in the filled states can be too high.", "r²SCAN puts Lu's filled 4f levels too high, so their centre is too shallow, and their share of the highest filled states can be too high.", "These states are calculated without spin–orbit coupling, which would split Cs 5p, Lu 4f and Tl 6p.", "The remaining notes are on the crystal's structure and ground state.", "Without spin–orbit coupling, the gap in r²SCAN of a halide of Tl or Pb is typically about 10% too narrow.", "With spin–orbit coupling a gap in r²SCAN is usually too narrow, so it needn't be nearer the real one than the gap without."], "caution": "Some of these results are doubtful; see the notes after them.", "values": {"filled_shells": {"Cs 5p": {"electrons_per_atom": 5.9, "centre_eV": -6.89, "lower_mark_eV": -7.0, "upper_mark_eV": -6.5}, "Tl 6s": {"electrons_per_atom": 1.8, "centre_eV": -2.1, "lower_mark_eV": -4.9, "upper_mark_eV": -0.2}, "Tl 6p": {"electrons_per_atom": 0.5, "centre_eV": -3.97, "lower_mark_eV": -7.0, "upper_mark_eV": -2.5}, "Lu 5d": {"electrons_per_atom": 1.1, "centre_eV": -3.48, "lower_mark_eV": -5.2, "upper_mark_eV": -2.7}, "Lu 4f": {"electrons_per_atom": 14.0, "centre_eV": -1.29, "lower_mark_eV": -2.1, "upper_mark_eV": -1.1}, "F 2p": {"electrons_per_atom": 5.7, "centre_eV": -2.96, "lower_mark_eV": -3.9, "upper_mark_eV": -2.1}}, "shares_within_0.3_eV_of_the_valence_band_top_percent": {"Tl 6s": 43, "F 2p": 40, "Lu 4f": 11, "Lu 5d": 2, "the rest": 5}, "shares_within_0.3_eV_of_the_conduction_band_bottom_percent": {"Tl 6p": 53, "F 2p": 4, "Lu 5d": 2, "Tl 6s": 1, "the rest": 40}, "shares_of_the_highest_filled_state_percent": {"F 2p": 43, "Tl 6s": 42, "Lu 4f": 11, "the rest": 4}, "shares_of_the_lowest_empty_state_percent": {"Tl 6p": 51, "Lu 5d": 4, "F 2p": 3, "Tl 6s": 2, "the rest": 40}}, "structure": {"cell": {"a": 9.57}, "sites": [["Cs", "8c", 0.25, 0.25, 0.25], ["Tl", "4a", 0, 0, 0], ["Lu", "4b", 0.5, 0.5, 0.5], ["F", "24e", 0.278, 0, 0]], "relaxed_in": "r²SCAN", "starting_structure": "a guess, made by putting other elements into another crystal's structure, and relaxing or resizing it with learned potentials"}, "ground_state": {"method": "r²SCAN", "program": "our DFT code", "energy_above_hull_meV_per_atom": 8, "magnetic_order": "none"}, "notes_on_the_results": {"notes": ["The highest energy at which Cs 5p holds most of the states is −6.70 eV, and the next band begins 1.60 eV above that.", "The rest of the states lies in shells that aren't named, such as most elements' outer s, or in no orbital, as between the atoms. At the conduction-band bottom it is so large that the named shells are a poor description. Most metals' empty p shells aren't projected on, so their neighbours' counts and shares take in part of that weight."]}, "run_times": {"this_property": ["Our DFT code, r²SCAN single point with density of states (10 atoms, 5×5×5 k-mesh, 10×10×10 k-mesh for the density of states): 9 s on 16 vCPUs (AMD EPYC)."]}}